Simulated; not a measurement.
{"title": "Ar dissolved in Ta, between its sites and at its vacancies", "series": ["Ar in elemental metals, at vacancies", "Ar in elemental metals, between the sites", "Light impurities in Ta, at vacancies", "Light impurities in Ta, between the sites"], "method": "Plane-wave PAW DFT in VASP 6.6.1, in a neutral periodic cell of the ideal crystal, of fixed size, with no spin–orbit coupling. The supercells have no spin, though PBEsol tested the guest's main structures for a moment. The learned potentials PET-OMat-S 1.0 and PET-MAD-S 1.6 proposed structures and shaped the optimiser's steps, and give none of the values. r²SCAN relaxed them with quicker settings: a coarse 2×2×2 k-mesh, a smearing of 0.2 eV, a cutoff of 400 eV, and softer PAW datasets, some with fewer semicore shells. Those also gave the guest's force constants, by central differences with the host held still. Its final energies are single points at 500 eV, with the recommended or harder datasets, on a 4×4×4 mesh in the coarse mesh's density (Harris's energy), extrapolated from a smearing of 0.1 eV to none. For those each structure was given any symmetry that it had within 0.1 Å, and stretched to those datasets' lattice, which was relaxed at 800 eV. r²SCAN+rVV10, PBEsol and RPBE gave single points at those structures on the coarse mesh, stretched to each one's own lattice (for r²SCAN+rVV10 only to first order, by the pressure), and take r²SCAN's correction for the mesh and its force constants. Each relaxed its own gases and elements.", "search": "Each potential relaxed the guest from starts all over the crystal and within 2.8 Å of each vacancy, and shook the lowest forms. r²SCAN screened the unlike low ones by single points, and relaxed the likeliest. A lower form can be missed, and the guest meets no other defect or guest. Twenty random cases were searched again, harder and from another seed but with the same potentials. They gave no lower interstitial, and one trap that was 0.04 eV lower. ", "definitions": "A solution energy is that of putting one guest atom in the crystal, in the lowest form found, and is positive where that costs energy. It's static unless it has the zero-point energies, of the guest and the gas alone. At a vacancy the guest may take the empty site or lie beside it, and the removed atom joins the host. A binding energy is that gained when an interstitial guest meets a vacancy that is already there. A solubility is the guests per host atom in equilibrium with 1 bar of each named gas, for an ideal gas and guests that don't meet. Above about −2 it only says how far the guest's activity must fall for the solution to be dilute, and any compound that the guest forms with the host would cap it. Values at a temperature count the guest's own harmonic vibrations and its equivalent places, but not the host's vibrations, expansion, melting or changes of phase, which can be worth a decade or two. A relaxation volume is the defect's swelling of the crystal at a fixed shape: the rise in the cell's pressure times its volume, over the bulk modulus for an even scaling of the perfect crystal. A free crystal's can differ much where the crystal is anisotropic or its atoms shift under pressure, and a small one even in sign. The strain energy is roughly what the even swelling would release, and hasn't been taken off.", "known_errors": "We found no sound measurement for this sort of guest and host, so these values are unchecked. In tests, a still finer mesh moved solution and binding energies by up to 0.07 eV (6%) in eight cases, harder datasets at 600 eV by up to 0.04 eV (1%) in six, and a self-consistent density moved five solution energies by up to 0.03 eV (1%). Seventeen metals' vacancies were within 3% of a second program's. The fine mesh's own correction can be 0.6 eV (20 to 60%), so the other methods, which borrow it, aren't wholly independent. The cell's size wasn't tested. Relaxation volumes come from the coarse mesh, and were up to 12% off for five interstitials, and probably about 20% for copper's vacancy, though one doubtful test gave 50%.", "host": {"name": "Ta", "structure": "body-centred cubic", "space_group": "Im-3m (229)", "r²SCAN lattice constants, Å": [3.308, 3.308, 3.308], "r²SCAN bulk modulus, under a uniform stretch with no relaxation, GPa": 202, "supercell": "108 sites, about 14 Å or more from their images"}, "forms": {"as an interstitial": {"solution energy, eV": {"from Ar gas": {"static": {"r²SCAN": 8.62, "r²SCAN+rVV10": 8.46, "PBEsol": 8.46, "RPBE": 9.16}, "with zero-point energies": {"r²SCAN": 8.68, "r²SCAN+rVV10": 8.52, "PBEsol": 8.52, "RPBE": 9.21}}}, "agreement": "r²SCAN, r²SCAN+rVV10, PBEsol and RPBE put the static solution energy from Ar gas from 8.46 to 9.16 eV, a spread of 8% of r²SCAN's value.", "log₁₀ of the solubility in this form": {"under Ar": {"100 °C": {"r²SCAN": -123.4, "r²SCAN+rVV10": -121.2, "PBEsol": -121.2, "RPBE": -130.6}, "400 °C": {"r²SCAN": -71.3, "r²SCAN+rVV10": -70.1, "PBEsol": -70.1, "RPBE": -75.3}, "800 °C": {"r²SCAN": -47.1, "r²SCAN+rVV10": -46.4, "PBEsol": -46.4, "RPBE": -49.6}}}, "r²SCAN's lowest form": {"form": "The guest lies 1.65 Å from the nearest site, which is one of Ta.", "guest's nearest atoms' distances, Å": {"Ta": [2.27, 2.27, 2.48, 2.48, 2.48, 2.48]}, "guest's Bader charge, e": -0.71, "guest's Bader volume, Å³": 13.4, "quanta of the guest's vibrations, meV": [27, 27, 55], "relaxation volume, Å³": 20.8, "strain energy of the fixed cell, eV": 0.14, "atoms around the guest (x y z from it, Å)": "Ta 0.00 0.00 -2.27; Ta 0.00 0.00 2.27; Ta 1.76 -1.76 0.00; Ta -1.76 1.76 0.00; Ta 1.76 1.76 0.00; Ta -1.76 -1.76 0.00; Ta -3.32 0.00 1.68; Ta 0.00 -3.32 1.68"}}, "at a vacancy": {"lone vacancy's formation energy, eV": {"r²SCAN": 3.07, "r²SCAN+rVV10": 3.19, "PBEsol": 3.2, "RPBE": 2.88}, "solution energy, with the making of the vacancy, eV": {"from Ar gas": {"static": {"r²SCAN": 7.28, "r²SCAN+rVV10": 7.17, "PBEsol": 7.08, "RPBE": 7.52}, "with zero-point energies": {"r²SCAN": 7.31, "r²SCAN+rVV10": 7.2, "PBEsol": 7.11, "RPBE": 7.54}}}, "binding energy, eV": {"static": {"r²SCAN": 4.41, "r²SCAN+rVV10": 4.48, "PBEsol": 4.58, "RPBE": 4.52}, "with zero-point energies": {"r²SCAN": 4.43, "r²SCAN+rVV10": 4.51, "PBEsol": 4.61, "RPBE": 4.55}}, "agreement": "r²SCAN, r²SCAN+rVV10, PBEsol and RPBE put the static binding energy from 4.41 to 4.58 eV, a spread of 4% of r²SCAN's value.", "log₁₀ of the vacancies per host atom that would trap half of the guests": {"100 °C": {"r²SCAN": -60.6, "r²SCAN+rVV10": -61.6, "PBEsol": -63.0, "RPBE": -62.2}, "400 °C": {"r²SCAN": -34.1, "r²SCAN+rVV10": -34.6, "PBEsol": -35.4, "RPBE": -34.9}, "800 °C": {"r²SCAN": -21.8, "r²SCAN+rVV10": -22.1, "PBEsol": -22.6, "RPBE": -22.3}}, "log₁₀ of the solubility in this form, with vacancies in equilibrium": {"under Ar": {"100 °C": {"r²SCAN": -104.2, "r²SCAN+rVV10": -102.6, "PBEsol": -101.4, "RPBE": -107.3}, "400 °C": {"r²SCAN": -60.2, "r²SCAN+rVV10": -59.3, "PBEsol": -58.7, "RPBE": -61.9}, "800 °C": {"r²SCAN": -39.8, "r²SCAN+rVV10": -39.2, "PBEsol": -38.8, "RPBE": -40.9}}}, "in r²SCAN": {"form": "The guest is on a site of Ta, 0.69 Å from its centre.", "guest's nearest atoms' distances, Å": {"Ta": [2.66, 2.66, 2.66, 2.66, 2.73, 3.29, 3.29, 3.29, 3.29]}, "guest's Bader charge, e": -0.36, "guest's Bader volume, Å³": 15.7, "quanta of the guest's vibrations, meV": [19, 19, 20], "relaxation volume, Å³": 4.8, "strain energy of the fixed cell, eV": 0.01, "atoms around the guest (x y z from it, Å)": "Ta -0.99 1.74 1.74; Ta -0.99 -1.74 -1.74; Ta -0.99 1.74 -1.74; Ta -0.99 -1.74 1.74; Ta -2.73 0.00 0.00; Ta 2.34 1.64 -1.64; Ta 2.34 -1.64 1.64; Ta 2.34 1.64 1.64; Ta 2.34 -1.64 -1.64; Ta 0.70 3.40 0.00; Ta 0.70 0.00 3.40; Ta 0.70 0.00 -3.40; Ta 0.70 -3.40 0.00"}}}, "run_times": ["a perfect crystal, relaxed in r²SCAN in VASP, 3 runs (1 atoms): 37 to 83 s each on 32 vCPUs (AMD EPYC, Intel Xeon).", "a perfect crystal, relaxed in PBEsol in VASP, 2 runs (1 atoms): 37 to 65 s each on 32 vCPUs (AMD EPYC, Intel Xeon).", "a perfect crystal, relaxed in RPBE in VASP, 2 runs (1 atoms): 53 to 56 s each on 32 vCPUs (AMD EPYC).", "a perfect crystal, relaxed in r²SCAN+rVV10 in VASP, 2 runs (1 atoms): 51 to 73 s each on 32 vCPUs (AMD EPYC).", "a reference gas, relaxed in r²SCAN in VASP, with its vibrations (1 atoms): 55 s on 16 vCPUs (AMD EPYC).", "a reference gas, relaxed in PBEsol in VASP, with its vibrations (1 atoms): 25 s on 16 vCPUs (Intel Xeon).", "a reference gas, relaxed in RPBE in VASP, with its vibrations (1 atoms): 31 s on 16 vCPUs (AMD EPYC).", "a reference gas, relaxed in r²SCAN+rVV10 in VASP, with its vibrations (1 atoms): 80 s on 16 vCPUs (Intel Xeon).", "single points in r²SCAN and r²SCAN+rVV10 in VASP, with Bader charges by critic2, and r²SCAN's levels on the fine mesh, 5 runs (107 to 109 atoms): 4,121 to 8,170 s each on 32 vCPUs (AMD EPYC, Intel Xeon).", "a PBEsol single point in VASP, on the coarse mesh, 5 runs (107 to 109 atoms): 1,043 to 1,679 s each on 16 vCPUs (AMD EPYC, Intel Xeon).", "a RPBE single point in VASP, on the coarse mesh, 5 runs (107 to 109 atoms): 1,099 to 2,021 s each on 16 vCPUs (AMD EPYC, Intel Xeon).", "a search for forms and paths with the learned potential PET-OMat-S 1.0, which only proposes structures (109 atoms): 188 s on 8 vCPUs (Intel Xeon).", "a search for forms and paths with the learned potential PET-MAD-S 1.6, which only proposes structures (109 atoms): 319 s on 8 vCPUs (Intel Xeon).", "the choice of the next runs, with any further paths from the learned potential PET-OMat-S 1.0, 3 runs: 2 to 3 s each on 4 vCPUs (AMD EPYC, Intel Xeon).", "a r²SCAN single point in VASP, to screen a proposed structure, 6 runs (107 to 109 atoms): 1,374 to 2,626 s each on 16 vCPUs (AMD EPYC, Intel Xeon).", "a r²SCAN relaxation in VASP, with the guest's force constants, 3 runs (108 to 109 atoms): 5,099 to 8,150 s each on 32 vCPUs (AMD EPYC, Intel Xeon).", "a r²SCAN search for a saddle in VASP, with the guest's force constants and a descent to its ends (109 atoms): 7,634 s on 32 vCPUs (AMD EPYC).", "PBEsol single points in VASP, with and without spin, 3 runs (108 to 109 atoms): 2,798 to 4,333 s each on 16 vCPUs (AMD EPYC, Intel Xeon).", "a search for single sites' forms with the learned potential PET-MAD-S 1.6, which only proposes structures (107 atoms): 177 s on 4 vCPUs (AMD EPYC).", "a search for single sites' forms with the learned potential PET-OMat-S 1.0, which only proposes structures (107 atoms): 128 s on 4 vCPUs (AMD EPYC).", "a r²SCAN relaxation in VASP (107 atoms): 2,723 s on 32 vCPUs (AMD EPYC).", "a search for the guest's forms at a vacancy with the learned potential PET-OMat-S 1.0, which only proposes structures (108 atoms): 176 s on 8 vCPUs (AMD EPYC).", "a search for the guest's forms at a vacancy with the learned potential PET-MAD-S 1.6, which only proposes structures (108 atoms): 148 s on 8 vCPUs (Intel Xeon)."]}